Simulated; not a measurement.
{"formula": "FrAlSe2", "space_group": "C2/c", "property": "band gap", "method": {"name": "HSE06, without phonons or spin–orbit coupling, but for the values that name the coupling", "program": "dft", "known_error": "In our tests on 150 semiconductors to which it gave 1 to 4 eV, HSE06 missed the measured gap by 0.3 eV on average, and was up to about 1 eV too narrow in ionic ones."}, "notes": ["HSE06's band edges were sought on its k-mesh, at points where the ground state's bands lie at or near their edges, and where its own levels pointed to a narrower gap. So a place that symmetry doesn't fix is usually taken from those bands, and is only rough.", "The change that spin–orbit coupling makes to the gap is from HSE06 made self-consistent with it.", "Coordinates of k are in the reciprocal axes of the conventional cell.", "The remaining notes are on the crystal's structure and ground state.", "Nearly all the compounds of Fr from which the hull is built are copies of like elements' compounds, so a missing competing phase is likelier than usual."], "values": {"band_gap_eV": 3.61, "gap_type": "indirect, but nearly direct", "valence_top_at": "near k = (0, 0.58, 0)", "conduction_bottom_at": "Γ", "least_direct_gap_eV": 3.63, "least_direct_gap_at": "Γ", "band_gap_with_spin_orbit_eV": 3.6, "least_direct_gap_with_spin_orbit_eV": 3.62}, "structure": {"cell": {"a": 7.717, "b": 12.805, "c": 6.061, "beta": 112.93}, "sites": [["Fr", "4e", 0, 0.1441, 0.25], ["Al", "4e", 0, 0.502, 0.25], ["Se", "8f", 0.1834, 0.3973, 0.0943]], "relaxed_in": "r²SCAN+rVV10", "starting_structure": "a guess, made by putting other elements into another crystal's structure, with its cell estimated from like compounds, by learned potentials and a fit to DFT's volumes"}, "ground_state": {"method": "r²SCAN+rVV10", "program": "dft", "energy_above_hull_meV_per_atom": 0, "band_gap_eV": 3.17, "band_gap_with_spin_orbit_eV": 3.17, "magnetic_order": "none"}, "notes_on_the_results": {"notes": ["At their nearest, the two edges' k-points lie 0.28 Å⁻¹ apart."]}, "run_times": {"this_property": ["HSE06 single point with band energies, 2 runs (8 atoms): 13 s (20 k-points, bands at 1 k-point) and 16 s (3×3×3 k-mesh, bands at 8 k-points) on 16 vCPUs (Intel Xeon).", "HSE06+SOC single point with band energies (8 atoms, 20 k-points, bands at 1 k-point): 6.8 min on 32 vCPUs (Intel Xeon).", "Together these used 3.7 vCPU-hours."]}}